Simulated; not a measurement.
{"series": "Adsorption of trimethylsilyl compounds, Me3SiX, on bare β-Si₃N₄(0001)", "what_changes": "the group X", "about": "These values are gathered from the members' own records, and the series may have further members that aren't given here. A pair of members is compared in the methods that have both. The methods disagree on it if two put it in opposite orders, each by more than any stated margin, and it's otherwise too close to tell if one is within that margin. Signs are counted likewise. A percentage is null where the mean size is within the margin. Agreement between methods doesn't show that they're right.", "quantities": [{"quantity": "adsorption energy, in eV", "methods_and_checks": ["Plane-wave PAW DFT, with one adsorbate in a periodic slab's cell. A learned potential proposed the poses, r²SCAN+rVV10 relaxed the best, and the other functionals took its lowest structure, which they relaxed again on metals and left as it was elsewhere, so another form may be lower in them. Each value is for the lowest structure found in which the adsorbate stays whole, counted from the clean slab and the free adsorbate, and is negative for binding. A member that reacted in every start, or in effect in its lowest structure, is missing. Reactions weren't searched for and no barrier was calculated, so a member with no remark on a lower product may be only metastable too. Members can also differ in their cell, as each one's coverage shows, and unlike surfaces in their slab's thickness and in how fully they're ended."], "members": [{"member": "SiHMe3", "note": "0.7 per nm²; H bonded to the surface's Si at 1.60 Å; counted from a metastable form of the clean slab; the search also met a lower product of a reaction, at -4.33 eV in r²SCAN+rVV10; its class is unchecked against measurements", "r²SCAN+rVV10": -1.49, "rev-vdW-DF2": -1.37, "RPBE-D3": -1.34, "HSE06-D3": -1.63, "ωB97M-V": -1.5}, {"member": "SiMe4", "note": "0.7 per nm²; C bonded to the surface's Si at 2.01 Å; counted from a metastable form of the clean slab; the search also met a lower product of a reaction, at -7.72 eV in r²SCAN+rVV10; its class is unchecked against measurements", "r²SCAN+rVV10": -1.19, "rev-vdW-DF2": -1.04, "RPBE-D3": -0.99, "HSE06-D3": -1.36, "ωB97M-V": -1.2}, {"member": "SiMe3Cl", "note": "0.7 per nm²; Cl bonded to the surface's Si at 2.28 Å; counted from a metastable form of the clean slab; the search also met a lower product of a reaction, at -4.72 eV in r²SCAN+rVV10; its class is unchecked against measurements", "r²SCAN+rVV10": -1.15, "rev-vdW-DF2": -1.04, "RPBE-D3": -0.96, "HSE06-D3": -1.32, "ωB97M-V": -1.21}, {"member": "SiMe3(NMe2)", "note": "0.7 per nm²; N bonded to the surface's Si at 1.91 Å; counted from a metastable form of the clean slab; the search also met a lower product of a reaction, at -5.45 eV in r²SCAN+rVV10; its class is unchecked against measurements", "r²SCAN+rVV10": -2.44, "rev-vdW-DF2": -2.22, "RPBE-D3": -2.1, "HSE06-D3": -2.62, "ωB97M-V": -2.62}, {"member": "SiMe3(NHSiMe3)", "note": "0.7 per nm²; N bonded to the surface's Si at 1.89 Å; counted from a metastable form of the clean slab; the search also met a lower product of a reaction, at -5.46 eV in r²SCAN+rVV10; its class is unchecked against measurements", "r²SCAN+rVV10": -2.09, "rev-vdW-DF2": -1.86, "RPBE-D3": -1.75, "HSE06-D3": -2.41, "ωB97M-V": -2.32}], "agreement": {"margin": 0.05, "all methods": {"on_each_member's_sign": {"agree": 5, "disagree": 0}, "on_each_pair's_order": {"agree": 9, "disagree": 0, "too_close_to_tell": 1}}, "rev-vdW-DF2 against r²SCAN+rVV10": {"on_each_member's_sign": {"agree": 5, "disagree": 0}, "on_each_pair's_order": {"agree": 9, "disagree": 0, "too_close_to_tell": 1}, "mean_difference": 0.166, "mean_absolute_difference_as_percent_of_the_mean_size": 9.9, "mean_absolute_difference_in_changes_between_members_as_percent_of_their_mean_size": 9.8}, "RPBE-D3 against r²SCAN+rVV10": {"on_each_member's_sign": {"agree": 5, "disagree": 0}, "on_each_pair's_order": {"agree": 9, "disagree": 0, "too_close_to_tell": 1}, "mean_difference": 0.244, "mean_absolute_difference_as_percent_of_the_mean_size": 14.6, "mean_absolute_difference_in_changes_between_members_as_percent_of_their_mean_size": 15.2}, "HSE06-D3 against r²SCAN+rVV10": {"on_each_member's_sign": {"agree": 5, "disagree": 0}, "on_each_pair's_order": {"agree": 9, "disagree": 0, "too_close_to_tell": 1}, "mean_difference": -0.196, "mean_absolute_difference_as_percent_of_the_mean_size": 11.7, "mean_absolute_difference_in_changes_between_members_as_percent_of_their_mean_size": 10.6}, "ωB97M-V against r²SCAN+rVV10": {"on_each_member's_sign": {"agree": 5, "disagree": 0}, "on_each_pair's_order": {"agree": 9, "disagree": 0, "too_close_to_tell": 1}, "mean_difference": -0.098, "mean_absolute_difference_as_percent_of_the_mean_size": 5.9, "mean_absolute_difference_in_changes_between_members_as_percent_of_their_mean_size": 17.5}}}]}